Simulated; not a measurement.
{"property": "nucleation of a metal on a surface: a small cluster, flat against heaped", "metal": "Mg", "atoms": 5, "substrate": "monolayer MoSe₂", "series": ["Mg clusters on monolayer MoSe₂, by the number of atoms", "Clusters of 5 atoms on monolayer MoSe₂, by the metal", "Clusters of 5 Mg atoms, by the substrate"], "slab": "It's one free-standing layer. Its cell has 48 atoms.", "method": "Plane-wave PAW DFT, with a dipole correction, a 2×2 k-mesh and 0.03 eV of Gaussian smearing, from which the energies are extrapolated to none. r²SCAN+rVV10 (cutoff 450 eV) chose the structures. PBEsol (420 eV) and rev-vdW-DF2 (420 eV) relaxed those again wherever they give a value, with no wider search. Each of these has its own lattice constant. In the DFT code each final energy had a search for lower electronic states with collinear spins, which doesn't try every magnetic order. There is no spin–orbit, zero-point or thermal term, and no vibrations were calculated. The free atom is in each method's lowest state, which needn't be the real atom's.", "search": "The learned potentials PET-MAD-S v1.6.0 and PET-OMat-S v1.0.0 (with D3) and a third one relaxed 470 random, grown and altered starts, and any that split or came within 4.3 Å of its periodic image was dropped. r²SCAN+rVV10 at 450 eV on a 1×1 k-mesh shifted off Γ began to relax 23 of their low structures, and went on with 8, of which 3 had the full settings. A potential also chose some of the relaxations' steps, but every structure here ends on DFT's own forces (at most 0.06 eV/Å, or 0.08 in the other relaxed methods).", "definitions": "A cluster is heaped if an atom sits on top of others, or stands over 1.2 Å above one and clearly further from the slab, so an upright one counts. Any other is called flat, and can be tilted, puckered or even three-dimensional. Either may be a saddle. One under which a bond of the slab has parted counts apart, as reacted. Reactions, alloying and defects weren't searched for. But for their difference, the energies are of the lower of flat and heaped, and a positive binding is a gain.", "known_errors": "This method missed our own marks against measurements. In r²SCAN+rVV10, dimers' binding on metals had a median error of 47% (0.09 eV; always guessing the measured median gives 34%), too strong in 6 of 14, with the right sign in 10 of 11 changes over 0.1 eV. Lone atoms' binding, nearly all on metals, had a median error of 26% (0.53 eV; always guessing the measured median gives 15%), too strong in 21 of 26, with the right sign in 48 of 62 changes over 0.1 eV. Whether the flat cluster of six is the lower gave the observed wetting in 50 of 59 pairs, and wrongly said 'wets' in 9 and 'does not wet' in 0, while guessing that metals alone are wetted gets 50. No nitride, silica or passivated face was among these. A search of twice the effort from another seed, on 25 random pairs of this sort, ended over 0.1 eV lower for 8 of 129 structures and as much higher for 1 (by at most 1.2 eV, or 11% of that one's binding against free atoms). It found 6 forms that the first hadn't, and missed 3. With a denser mesh (and a metal one layer thicker) or a wider sheet, the binding per atom of 12 clusters of four against free atoms moved by at most 0.09 eV (2%). Heaped less flat moved by at most 0.11 eV (10% of its mean size), but for one case whose new search missed the lowest heap, by 2.0 eV.", "doubts": ["Some of these results are doubtful; see the notes after them."], "energies_eV": {"heaped less flat, for the whole cluster (positive if flat is lower)": {"r²SCAN+rVV10": 0.4, "PBEsol": 0.5, "rev-vdW-DF2": 0.46}, "binding per atom, against lone adatoms": {"r²SCAN+rVV10": 0.46, "PBEsol": 0.45, "rev-vdW-DF2": 0.31}, "binding of the last atom, against a lone adatom": {"r²SCAN+rVV10": 0.73, "PBEsol": 0.7, "rev-vdW-DF2": 0.5}, "energy per atom over the bulk metal": {"r²SCAN+rVV10": 0.93, "PBEsol": 0.84, "rev-vdW-DF2": 0.7}, "binding per atom, against free atoms": {"r²SCAN+rVV10": 0.88, "PBEsol": 0.88, "rev-vdW-DF2": 0.67}, "binding against two clusters, of 3 and 2 atoms": {"r²SCAN+rVV10": 0.82, "PBEsol": 0.8, "rev-vdW-DF2": 0.57}}, "agreement_on_the_sign": {"heaped less flat, for the whole cluster (positive if flat is lower)": "all 3 methods agree", "binding per atom, against lone adatoms": "all 3 methods agree"}, "structures_in_r²SCAN+rVV10": {"surface_cell_ang": [[13.22, 0.0], [6.61, 11.44]], "flat": {"shape": "planar", "raised_atoms": 0, "distances_between_neighbours_ang": [3.05, 3.05, 3.15, 3.17, 3.17, 3.21, 3.21], "each_atom's_nearest_in_the_slab_ang": ["Se 2.82, Se 3.10, Se 3.10", "Se 2.86, Se 3.02, Se 3.02", "Se 2.83, Se 2.86, Se 2.89", "Se 2.82, Se 3.09, Se 3.10", "Se 2.83, Se 2.86, Se 2.89"], "heights_over_the_clean_slab's_highest_atom_but_H_ang": [2.31, 2.29, 2.14, 2.31, 2.14], "largest_move_of_a_slab_atom_but_H_ang": 0.09, "bader_charge_e": 3.05, "atoms'_Hirshfeld_moments_muB": [0.0, 0.0, 0.0, 0.0, 0.0], "moment_of_the_cell_muB": 0.0, "highest_filled_and_lowest_empty_level_on_the_mesh_from_the_vacuum_eV": [-3.8, -3.35], "binding_within_the_cluster_lifted_off_and_frozen_eV": 1.39, "binding_of_that_frozen_cluster_to_the_slab_eV": 3.02, "distance_to_its_periodic_image_ang": 6.8, "atoms_from_its_middle_ang": ["Mg -2.16 0.57 0.07", "Mg 1.01 0.58 0.05", "Mg -0.73 3.27 -0.10", "Mg -0.59 -2.15 0.07", "Mg 2.46 -2.27 -0.10"], "nearest_slab_atoms_ang": ["Se 0.85 -1.38 -2.24", "Se -0.77 1.42 -2.24", "Se 0.87 4.32 -2.21", "Se 2.51 1.45 -2.22", "Se 4.18 -1.41 -2.21", "Se -2.43 4.31 -2.20", "Se 2.52 -4.26 -2.20", "Se -2.45 -1.42 -2.28", "Se -4.09 1.42 -2.19", "Se -0.81 -4.25 -2.19"]}, "heaped": {"shape": "three-dimensional", "raised_atoms": 2, "distances_between_neighbours_ang": [2.94, 3.02, 3.09, 3.11, 3.11, 3.12, 3.26, 3.31, 3.31], "each_atom's_nearest_in_the_slab_ang": ["Se 2.84, Se 2.86, Se 2.89", "Se 2.84, Se 2.85, Se 2.86", "Se 4.53", "Se 2.79, Se 2.80, Se 2.81", "Se 4.40"], "heights_over_the_clean_slab's_highest_atom_but_H_ang": [2.14, 2.13, 4.55, 2.09, 4.08], "largest_move_of_a_slab_atom_but_H_ang": 0.05, "atoms'_Hirshfeld_moments_muB": [0.0, 0.0, 0.0, -0.1, -0.2], "moment_of_the_cell_muB": 0.0, "highest_filled_and_lowest_empty_level_on_the_mesh_from_the_vacuum_eV": [-3.68, -3.5], "binding_within_the_cluster_lifted_off_and_frozen_eV": 1.99, "binding_of_that_frozen_cluster_to_the_slab_eV": 2.02, "distance_to_its_periodic_image_ang": 9.7, "atoms_from_its_middle_ang": ["Mg 1.20 -1.19 -0.86", "Mg -0.44 1.63 -0.87", "Mg -0.59 -0.32 1.55", "Mg -2.10 -1.23 -0.91", "Mg 1.93 1.11 1.08"], "nearest_slab_atoms_ang": ["Se -0.49 -0.30 -2.98", "Se -3.79 -0.31 -2.95", "Se -2.15 -3.15 -2.96", "Se 1.18 2.59 -2.99", "Se 2.85 -0.30 -2.99", "Se -2.13 2.60 -2.95", "Se 1.20 -3.17 -2.95"]}}, "lone_adatom": {"binding_against_the_free_atom_eV": {"r²SCAN+rVV10": 0.42, "PBEsol": 0.43, "rev-vdW-DF2": 0.36}, "in_r²SCAN+rVV10": {"each_atom's_nearest_in_the_slab_ang": ["Se 2.87, Se 2.87, Se 2.87"], "heights_over_the_clean_slab's_highest_atom_but_H_ang": [2.15], "largest_move_of_a_slab_atom_but_H_ang": 0.04, "bader_charge_e": 0.73, "atoms'_Hirshfeld_moments_muB": [0.0], "moment_of_the_cell_muB": 0.0, "highest_filled_and_lowest_empty_level_on_the_mesh_from_the_vacuum_eV": [-4.38, -3.7]}}, "free_atom's_unpaired_electrons": {"r²SCAN+rVV10": 0.0, "PBEsol": 0.0, "rev-vdW-DF2": 0.0, "HSE06+D3(BJ)": 0.0}, "bulk_metal_cohesive_energy_eV": {"r²SCAN+rVV10": 1.82, "PBEsol": 1.72, "rev-vdW-DF2": 1.37}, "clean_slab_in_r²SCAN+rVV10": {"band_edges_from_the_vacuum_on_a_3x3_mesh_through_Gamma_eV": [-5.58, -4.01]}, "other_runs": "Those of the lone adatom, the clean slab and the other references are in this pair's record of two atoms, and each smaller cluster's in its own.", "notes_on_the_results": {"doubts": ["With 4 Mg a learned potential gave a lower structure that came too near its periodic image, such as an endless chain, so a larger cell may hold a lower and longer shape."]}, "run_times": ["relaxations with a learned potential, and not DFT, 5 runs (53 atoms): 1 to 5 s each on one shared H100.", "search for a cluster's structures on the learned potential PET-MAD-S v1.6.0 (53 atoms): 193 s on 8 vCPUs (Intel Xeon).", "search for a cluster's structures on the learned potential PET-OMat-S v1.0.0 (53 atoms): 147 s on 8 vCPUs (Intel Xeon).", "r²SCAN+rVV10 points of a first look at a cluster, in the DFT code, 11 runs (53 atoms): 11 to 14 s each on one H100.", "r²SCAN+rVV10 points of a first look at a cluster (first steps chosen on PET-MAD-S v1.6.0, corrected to them), in the DFT code, 6 runs (53 atoms): 18 to 22 s each on one H100.", "r²SCAN+rVV10 points of a first look at a cluster (first steps chosen on PET-OMat-S v1.0.0, corrected to them), in the DFT code, 6 runs (53 atoms): 17 to 28 s each on one H100.", "r²SCAN+rVV10 points that relax a cluster (first steps chosen on PET-OMat-S v1.0.0, corrected to them), in the DFT code (53 atoms): 14 s on one H100.", "r²SCAN+rVV10 points that relax a cluster, in the DFT code, 4 runs (53 atoms): 11 to 24 s each on one H100.", "r²SCAN+rVV10 points that relax a cluster (first steps chosen on PET-MAD-S v1.6.0, corrected to them), in the DFT code, 3 runs (53 atoms): 19 to 27 s each on one H100.", "r²SCAN+rVV10 points that relax a cluster, with the search for lower states, in the DFT code, 3 runs (53 atoms): 25 to 42 s each on one H100.", "PBEsol points that relax a cluster, with the search for lower states, in the DFT code, 2 runs (53 atoms): 20 to 22 s each on one H100.", "rev-vdW-DF2 points that relax a cluster, with the search for lower states, in the DFT code, 2 runs (53 atoms): 21 to 25 s each on one H100.", "r²SCAN+rVV10 single points of a cluster lifted off its slab, with the search for lower states, in the DFT code, 2 runs (5 atoms): 14 to 18 s each on one H100."]}